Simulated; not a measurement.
{"material": "I-42d CuAlS₂(101) on Pca2₁ HfO₂(210)", "family": "junctions of semiconductors and insulators", "design": {"substrate": "HfO2 Pca2_1", "film": "CuAlS2", "fit": 1}, "method": "One abrupt interface between two stoichiometric slabs in vacuum, at 0 K, with the film strained to the substrate. Indices are on the axes of each space group's standard setting. Each crystal was relaxed beforehand in r²SCAN+rVV10 in VASP. The learned potential PET-MAD ranked its faces and endings, and with D3 chose the arrangement, and but for magnetic metals and some other magnets set the film's thinning and inner displacements and each slab's far face, which DFT holds as they are. r²SCAN+rVV10 in our DFT code (PAW, 480 eV, dipole correction) relaxed up to 6 Å on each side of the interface, and the same atoms of each slab alone, for up to three pairs of endings. The values are those of the pair with the highest work of separation less the cost of its two cuts, which is the potential's less what the bare slabs gain in DFT. Band edges are those of the unstrained bulk crystals in HSE06, plus any spin–orbit shift from r²SCAN in VASP, lined up by the atoms' potentials in each slab's middle, and followed to the interface along any field there.", "check_against_measurements": {"summary": "The valence offsets were compared with published measurements on 103 pairs, whatever face was measured, and the conduction offsets on 40, many of them derived from measured gaps. They were 0.91 and 0.93 eV off (root mean square). Half of the valence offsets were within 0.38 eV, but 19 missed by over 1 eV, and the worst by 3.9 eV. Sorted afterwards, those with a face that is said to be made neutral by a partly filled plane, or with a warning of a field, did no better than predicting no change, and those with a gap of over 6 eV were about 1.2 eV off. The work and the dipole are unchecked. About a fifth of the library was added after this comparison: most of its magnets, ordered alloys and semimetals, every crystal of over 24 atoms, and those with Pr, Nd or a noble gas.", "properties": {"valence offset": {"bar": "missed, with a mean error in a change of 0.92 eV, against a bar of 0.35 and 1.76 for predicting no change", "least_change_taken_as_resolved": "0.95 eV"}, "conduction offset": {"bar": "missed, with a mean error in a change of 0.70 eV, against a bar of 0.35 and 1.42 for predicting no change", "least_change_taken_as_resolved": "0.95 eV"}}}, "known_limit": "Our DFT code often warns that a k-mesh, which is shifted off Γ, lacks the crystal's symmetry. For 107 bulk crystals with that warning, the HSE06 gaps were within 0.1 eV of VASP's. Its effect on the slabs is untested.", "warnings": ["Nothing tests how far the two crystals would react in time, or whether this interface could be grown. Other faces, endings or oxygen contents can give very different values."], "caution": "Some of these results are doubtful; see the notes after them.", "substrate": {"formula": "HfO2", "space_group": "Pca2_1", "lattice_lengths_A": [5.223, 5.015, 5.037], "face": "(210)", "cells_in_the_ending": 1, "outer_planes_before_relaxing": "HfO, HfO at 0.3 Å, O₃ at 0.7 Å, O₂ at 1.1 Å", "on_the_relaxed_bare_face": "each element's outermost atom lies at a depth of 0.0 Å for O and 0.7 Å for Hf", "hse06_gap_eV": 6.04, "r2scan_rvv10_gap_without_spin_orbit_coupling_eV": 4.95, "spin_orbit_coupling_included": true, "bare_ionisation_energy_eV": 7.77, "bare_electron_affinity_eV": 1.73}, "film": {"formula": "CuAlS2", "space_group": "I-42d", "lattice_lengths_A": [5.277, 5.277, 10.446], "face": "(101)", "cells_in_the_ending": 1, "outer_planes_before_relaxing": "S, Al at 0.6 Å, S at 1.1 Å, Al at 1.7 Å", "on_the_relaxed_bare_face": "each element's outermost atom lies at a depth of 0.0 Å for S, 1.1 Å for Al and 3.0 Å for Cu", "note": "The lattice lengths are the unstrained crystal's, and the bare levels the strained film's.", "hse06_gap_eV": 3.14, "r2scan_rvv10_gap_without_spin_orbit_coupling_eV": 2.24, "spin_orbit_coupling_included": true, "bare_ionisation_energy_eV": 6.37, "bare_electron_affinity_eV": 3.23}, "fit": "2 cells of CuAlS₂(101) on 1 of HfO₂(210), with [010] along [001], in 57.0 Å² and 160 atoms; the film is strained by −3.4% and −4.5% in the plane and +4.1% along its normal", "values": {"valence_offset_eV": 3.11, "conduction_offset_eV": 0.2, "work_of_separation_J_per_m2": 1.95, "shortest_distance_across_A": 1.8, "interface_dipole_eV": 1.71, "alignment": "staggered (type II), with the lower conduction edge in HfO₂ and the higher valence edge in CuAlS₂"}, "standard_errors": {}, "definitions": {"valence_offset_eV": "The film's valence edge less the substrate's.", "conduction_offset_eV": "The film's conduction edge less the substrate's.", "work_of_separation_J_per_m2": "The energy to part the interface into two relaxed slabs, with the film still strained.", "shortest_distance_across_A": "The shortest distance between an atom of the substrate and one of the film.", "interface_dipole_eV": "How far joining raises the film's levels against the substrate's, from where a common vacuum level puts them."}, "search": ["the learned potential PET-MAD, with D3's dispersion, relaxed 64 placings of 2 pairs of endings, and has a work of separation of 2.07 J/m² for this one", "HfO₂ ends, before relaxing and in one cell of its face, in HfO, HfO at 0.3 Å, O₃ at 0.7 Å, O₂ at 1.1 Å", "CuAlS₂ ends, before relaxing and in one cell of its face, in S, Al at 0.6 Å, S at 1.1 Å, Al at 1.7 Å"], "other_endings": ["in the same DFT with CuAlS₂ ending in Cu, S at 0.6 Å, Cu at 1.2 Å, S at 1.8 Å, which ranks 0.93 J/m² behind: valence offset +2.42 eV, conduction offset −0.48 eV, dipole +0.80 eV and work of separation 1.01 J/m², with a bare ionisation energy of 6.14 eV for CuAlS₂ and Cu–O nearest across (its joined cell's furthest atom, of Cu, moved 0.94 Å)"], "bonding": "shortest distance across 1.80 Å (Al–O, the film's atom first); contacts within 1.17 times their covalent radii and 0.7 Å of both atoms' shortest: Al–O 8.8 per nm² at 1.80–1.97 Å, S–Hf 10.5 per nm² at 2.55–2.71 Å", "structure": {"cell_A": [[5.037, 0.0, 0.0], [0.0, 11.308, 0.0], [0.0, 0.0, 50.4]], "symbols": "O Hf Hf O O O O O O Hf Hf O O Hf Hf O O O O O O Hf Hf O O Hf Hf O O O O O O Hf Hf O O Hf Hf O O O O O O Hf Hf O O Hf Hf O O O O O O Hf Hf O O Hf Hf O O O O O O Hf Hf O O Hf Hf O O O O O O Hf Hf O O Hf Hf O O O O O O Hf Hf O Cu S Cu S Al S Al S Cu S Cu S Al S Al S Cu S Cu S Al S Al S Cu S Cu S Al S Al S Cu S Cu S Al S Al S Cu S Cu S Al S Al S Cu S Cu S Al S Al S Cu S Cu S Al S Al S", "substrate_atoms": 96, "positions_from_the_learned_potential_A": [[0.89, 6.33, 6.58], [2.06, 5.0, 7.41], [0.14, 10.59, 7.25], [1.14, 0.82, 6.58], [1.35, 8.99, 7.36], [3.92, 8.88, 7.52], [0.92, 3.38, 7.55], [3.43, 3.36, 7.63], [3.42, 0.03, 7.94], [2.26, 1.74, 7.97], [0.12, 7.4, 8.09], [3.45, 6.15, 8.29], [0.9, 10.84, 9.06], [2.62, 9.5, 8.96], [4.83, 3.63, 9.24], [0.98, 5.5, 9.1], [1.15, 2.04, 9.67], [3.68, 1.97, 9.87], [1.32, 8.01, 9.79], [3.85, 7.97, 9.98], [3.19, 4.41, 10.29], [2.59, 6.34, 10.32], [4.98, 0.49, 10.64], [3.27, 10.61, 10.59], [0.64, 3.85, 11.31], [2.44, 2.75, 11.38], [0.01, 8.21, 11.66], [0.72, 10.09, 11.67], [1.26, 6.49, 11.98], [3.78, 6.42, 12.12], [1.26, 1.2, 12.16], [3.78, 1.12, 12.3], [3.21, 8.82, 12.58], [2.52, 10.73, 12.61], [0.0, 4.92, 12.91], [3.21, 3.81, 12.92], [0.69, 8.25, 13.68], [2.52, 7.14, 13.69], [0.0, 1.33, 13.99], [0.69, 3.24, 14.01], [1.26, 10.94, 14.29], [3.78, 10.86, 14.43], [1.26, 5.64, 14.48], [3.78, 5.57, 14.62], [3.21, 1.96, 14.9], [2.52, 3.87, 14.93], [0.0, 9.37, 15.23], [3.21, 8.26, 15.23], [0.69, 1.39, 15.99], [2.52, 0.28, 16.0], [0.0, 5.78, 16.3], [0.69, 7.69, 16.33], [1.26, 4.08, 16.61], [3.78, 4.0, 16.75], [1.26, 10.09, 16.8], [3.78, 10.02, 16.94], [3.21, 6.41, 17.22], [2.52, 8.32, 17.24], [0.0, 2.51, 17.54], [3.21, 1.4, 17.55], [0.69, 5.84, 18.31], [2.52, 4.73, 18.32], [0.0, 10.23, 18.62], [0.69, 0.83, 18.64], [1.26, 8.53, 18.92], [3.78, 8.45, 19.07], [1.26, 3.23, 19.11], [3.76, 3.16, 19.31], [3.27, 10.9, 19.63], [2.49, 1.46, 19.56], [0.02, 6.95, 19.86], [3.27, 5.77, 19.95], [0.7, 10.29, 20.61], [2.52, 9.17, 20.61], [0.07, 3.36, 20.92], [0.8, 5.3, 20.93], [1.2, 1.63, 21.21], [3.71, 1.71, 21.51], [1.31, 7.66, 21.47], [3.83, 7.65, 21.58], [3.63, 4.2, 22.28], [2.56, 5.94, 21.91], [4.93, 0.1, 22.11], [3.11, 10.25, 22.21], [1.1, 3.61, 22.74], [2.54, 2.27, 23.16], [0.16, 7.83, 23.27], [0.52, 9.81, 23.14], [1.3, 6.04, 23.83], [3.75, 6.33, 23.72], [1.14, 0.84, 23.68], [3.73, 0.44, 24.11], [1.88, 8.28, 24.29], [2.29, 10.28, 24.12], [4.88, 4.57, 24.04], [4.06, 2.77, 24.39], [2.99, 1.32, 43.19], [4.51, 2.63, 43.82], [3.14, 3.81, 42.56], [1.5, 0.21, 42.16], [0.22, 2.05, 41.79], [1.57, 3.69, 40.99], [2.84, 11.11, 40.39], [4.14, 1.52, 39.87], [2.8, 3.21, 39.15], [1.61, 10.61, 38.58], [0.25, 1.01, 37.99], [1.6, 2.69, 37.31], [0.29, 4.4, 36.76], [4.09, 0.45, 36.13], [2.81, 2.15, 35.49], [4.11, 3.87, 34.95], [0.24, 11.21, 34.28], [1.61, 1.6, 33.67], [0.25, 3.31, 33.08], [4.11, 10.65, 32.4], [2.81, 1.05, 31.86], [4.09, 2.75, 31.22], [2.82, 4.48, 30.6], [1.57, 0.55, 30.06], [0.21, 2.21, 29.28], [1.54, 4.01, 28.86], [2.79, 0.11, 28.19], [4.11, 1.73, 27.4], [2.88, 3.52, 27.13], [1.4, 11.03, 26.41], [4.96, 1.34, 25.13], [1.45, 3.14, 25.52], [0.47, 6.97, 43.19], [1.99, 8.28, 43.82], [0.62, 9.47, 42.56], [4.02, 5.86, 42.16], [2.74, 7.71, 41.79], [4.08, 9.35, 40.99], [0.32, 5.45, 40.39], [1.62, 7.18, 39.87], [0.28, 8.87, 39.15], [4.13, 4.96, 38.58], [2.76, 6.66, 37.99], [4.11, 8.35, 37.31], [2.81, 10.06, 36.76], [1.58, 6.11, 36.13], [0.29, 7.81, 35.49], [1.59, 9.52, 34.95], [2.76, 5.55, 34.28], [4.13, 7.26, 33.67], [2.76, 8.96, 33.08], [1.6, 4.99, 32.4], [0.29, 6.7, 31.86], [1.58, 8.41, 31.22], [0.29, 10.12, 30.59], [4.09, 6.21, 30.05], [2.71, 7.86, 29.27], [4.07, 9.64, 28.83], [0.28, 5.8, 28.18], [1.63, 7.36, 27.35], [0.41, 9.18, 27.11], [3.97, 5.32, 26.38], [2.61, 6.87, 25.12], [4.07, 8.75, 25.45]], "relaxed_positions_A": [[0.89, 6.33, 6.58], [2.06, 5.0, 7.41], [0.14, 10.59, 7.25], [1.14, 0.82, 6.58], [1.35, 8.99, 7.36], [3.92, 8.88, 7.52], [0.92, 3.38, 7.55], [3.43, 3.36, 7.63], [3.42, 0.03, 7.94], [2.26, 1.74, 7.97], [0.12, 7.4, 8.09], [3.45, 6.15, 8.29], [0.9, 10.84, 9.06], [2.62, 9.5, 8.96], [4.83, 3.63, 9.24], [0.98, 5.5, 9.1], [1.15, 2.04, 9.67], [3.68, 1.97, 9.87], [1.32, 8.01, 9.79], [3.85, 7.97, 9.98], [3.19, 4.41, 10.29], [2.59, 6.34, 10.32], [4.98, 0.49, 10.64], [3.27, 10.61, 10.59], [0.64, 3.85, 11.31], [2.44, 2.75, 11.38], [0.01, 8.21, 11.66], [0.72, 10.09, 11.67], [1.26, 6.49, 11.98], [3.78, 6.42, 12.12], [1.26, 1.2, 12.16], [3.78, 1.12, 12.3], [3.21, 8.82, 12.58], [2.52, 10.73, 12.61], [0.0, 4.92, 12.91], [3.21, 3.81, 12.92], [0.69, 8.25, 13.68], [2.52, 7.14, 13.69], [0.0, 1.33, 13.99], [0.69, 3.24, 14.01], [1.26, 10.94, 14.29], [3.78, 10.86, 14.43], [1.26, 5.64, 14.48], [3.78, 5.57, 14.62], [3.21, 1.96, 14.9], [2.52, 3.87, 14.93], [0.0, 9.37, 15.23], [3.21, 8.26, 15.23], [0.69, 1.39, 15.99], [2.52, 0.28, 16.0], [0.0, 5.78, 16.3], [0.69, 7.69, 16.33], [1.26, 4.08, 16.61], [3.78, 4.0, 16.75], [1.26, 10.09, 16.8], [3.78, 10.02, 16.94], [3.21, 6.41, 17.22], [2.52, 8.32, 17.24], [0.0, 2.51, 17.54], [3.21, 1.4, 17.55], [0.69, 5.84, 18.31], [2.52, 4.73, 18.32], [0.0, 10.23, 18.62], [0.69, 0.83, 18.64], [1.26, 8.53, 18.92], [3.78, 8.45, 19.07], [1.26, 3.23, 19.11], [3.77, 3.15, 19.3], [3.25, 10.89, 19.6], [2.5, 1.46, 19.59], [0.01, 6.94, 19.88], [3.26, 5.78, 19.92], [0.68, 10.28, 20.6], [2.52, 9.17, 20.62], [0.07, 3.36, 20.94], [0.81, 5.27, 20.87], [1.19, 1.6, 21.2], [3.7, 1.71, 21.52], [1.3, 7.68, 21.43], [3.82, 7.61, 21.6], [3.63, 4.23, 22.29], [2.52, 5.95, 21.93], [4.93, 0.08, 22.14], [3.13, 10.22, 22.23], [1.07, 3.57, 22.74], [2.53, 2.27, 23.18], [0.14, 7.81, 23.29], [0.59, 9.78, 23.11], [1.13, 6.02, 23.5], [3.64, 6.36, 23.85], [1.15, 0.83, 23.7], [3.75, 0.41, 24.13], [1.83, 8.21, 24.41], [2.29, 10.24, 24.16], [4.84, 4.59, 24.07], [4.1, 2.75, 24.35], [3.01, 1.4, 43.27], [4.54, 2.71, 43.9], [3.16, 3.9, 42.64], [1.53, 0.29, 42.24], [0.25, 2.14, 41.88], [1.59, 3.78, 41.08], [2.87, 11.19, 40.47], [4.16, 1.6, 39.95], [2.82, 3.3, 39.24], [1.63, 10.69, 38.66], [0.27, 1.09, 38.07], [1.62, 2.78, 37.39], [0.32, 4.49, 36.84], [4.12, 0.54, 36.21], [2.83, 2.24, 35.58], [4.14, 3.95, 35.03], [0.27, 11.29, 34.36], [1.63, 1.68, 33.76], [0.27, 3.39, 33.16], [4.14, 10.73, 32.49], [2.83, 1.13, 31.94], [4.12, 2.83, 31.31], [2.84, 4.55, 30.69], [1.61, 0.62, 30.12], [0.21, 2.27, 29.36], [1.59, 4.04, 28.92], [2.82, 0.19, 28.25], [4.16, 1.78, 27.41], [2.89, 3.56, 27.18], [1.46, 11.08, 26.43], [4.97, 1.35, 25.16], [1.49, 3.2, 25.5], [0.49, 7.05, 43.27], [2.02, 8.36, 43.9], [0.64, 9.55, 42.64], [4.05, 5.95, 42.24], [2.77, 7.79, 41.88], [4.11, 9.43, 41.08], [0.35, 5.54, 40.47], [1.64, 7.26, 39.95], [0.3, 8.95, 39.24], [4.15, 5.04, 38.66], [2.79, 6.75, 38.07], [4.14, 8.43, 37.39], [2.83, 10.14, 36.84], [1.6, 6.19, 36.21], [0.31, 7.89, 35.58], [1.62, 9.6, 35.03], [2.78, 5.63, 34.36], [4.15, 7.34, 33.76], [2.79, 9.04, 33.16], [1.62, 5.08, 32.49], [0.32, 6.79, 31.94], [1.6, 8.49, 31.31], [0.32, 10.2, 30.69], [4.13, 6.27, 30.13], [2.76, 7.94, 29.41], [4.11, 9.71, 28.9], [0.34, 5.82, 28.28], [1.68, 7.43, 27.47], [0.47, 9.26, 27.22], [4.06, 5.35, 26.46], [2.8, 7.06, 25.4], [4.15, 8.86, 25.49]], "largest_force_eV_per_A": 0.054}, "notes_on_the_results": {"warnings": ["In the slab of CuAlS₂, the elements' potentials have shifted from the bulk's by amounts that differ by 0.28 eV, and their mean places its edges.", "The joined cell has rearranged, moving an atom of O in HfO₂ by 1.4 Å, and another search could end elsewhere."]}, "run_times": ["structure search with the learned potential PET-MAD and D3 (160 atoms): 485 s on 16 vCPUs (AMD EPYC).", "r²SCAN+rVV10 potentials and edges of a bulk crystal in our DFT code, 2 runs (8 to 12 atoms): 6 to 10 s each on 16 vCPUs (AMD EPYC, Intel Xeon).", "HSE06 band edges of a bulk crystal in our DFT code, 2 runs (8 to 12 atoms): 11 to 15 s each on 16 vCPUs (AMD EPYC).", "r²SCAN+rVV10 relaxation of a slab in our DFT code, 5 runs (64 to 160 atoms): 37 to 853 s each on 16 vCPUs (AMD EPYC, Intel Xeon).", "r²SCAN+rVV10 single point of a slab in our DFT code, 5 runs (64 to 160 atoms): 15 to 143 s each on 16 vCPUs (AMD EPYC)."]}